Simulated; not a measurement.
{"formula": "ZnPO3F", "space_group": "P-1", "property": "Bader charges", "method": {"name": "r²SCAN, with Bader's analysis of the density", "program": "our DFT code", "known_error": "In our tests on over 100 crystals, our DFT code's and VASP's mean charges of an element differed by 0.01 e in the median, and by about 0.3 e at most, in perchlorates, where our DFT code's match a calculation with all the electrons."}, "notes": ["A Bader charge is not an oxidation state: in a salt it's usually smaller, and in an alloy it also counts how the atoms share the space.", "Our own script averages the atoms' charges, and gives any maximum of the density on a bond between two like atoms of a non-metal or metalloid to those atoms.", "The remaining notes are on the crystal's structure and ground state.", "The gap in r²SCAN is typically 20 to 30% too narrow, by our tests."], "structure": {"cell": {"a": 6.357, "b": 9.397, "c": 9.881, "alpha": 64.63, "beta": 73.1, "gamma": 71.95}, "sites": [["Zn", "2i", 0.0013, 0.0922, 0.3241], ["Zn", "2i", 0.2598, 0.3645, 0.2083], ["Zn", "2i", 0.4211, 0.3631, 0.4836], ["P", "2i", 0.0747, 0.7028, 0.4701], ["P", "2i", 0.2634, 0.5508, 0.852], ["P", "2i", 0.433, 0.9898, 0.7459], ["O", "2i", 0.0573, 0.6648, 0.7855], ["O", "2i", 0.072, 0.8635, 0.4734], ["O", "2i", 0.1294, 0.3657, 0.429], ["O", "2i", 0.2584, 0.5339, 0.0101], ["O", "2i", 0.2652, 0.9259, 0.72], ["O", "2i", 0.2946, 0.5821, 0.5018], ["O", "2i", 0.331, 0.1252, 0.2564], ["O", "2i", 0.4483, 0.1611, 0.6497], ["O", "2i", 0.4813, 0.5927, 0.7421], ["F", "2i", 0.0618, 0.7372, 0.3044], ["F", "2i", 0.2595, 0.3841, 0.8562], ["F", "2i", 0.3592, 0.9806, 0.9135]], "relaxed_in": "r²SCAN", "starting_structure": "a guess, made by putting other elements into another crystal's structure, and relaxing or resizing it with learned potentials"}, "values": {"mean_charges_e": {"Zn": 1.46, "P": 3.91, "O": -1.51, "F": -0.83}, "mean_basin_volumes_Å3": {"Zn": 10.2, "P": 2.8, "O": 15.4, "F": 16.6}}, "ground_state": {"method": "r²SCAN", "program": "our DFT code", "energy_above_hull_meV_per_atom": 0, "magnetic_order": "none"}, "notes_on_the_results": {"notes": ["The basins leave out 9% of the cell, where the density is under 0.001 electrons per bohr³."]}, "run_times": {"this_property": ["Our DFT code, r²SCAN single point with Bader charges (36 atoms, 80 k-points): 47 s on 16 vCPUs (AMD EPYC)."]}}